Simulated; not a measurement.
{"series": "Adsorption of Ta(NtBu)(NEt2)3 on monoclinic ZrO₂(-111)", "what_changes": "how the surface is ended", "about": "These values are gathered from the members' own records, and the series may have further members that aren't given here. A pair of members is compared in the methods that have both. The methods disagree on it if two put it in opposite orders, each by more than any stated margin, and it's otherwise too close to tell if one is within that margin. Signs are counted likewise. A percentage is null where the mean size is within the margin. Agreement between methods doesn't show that they're right.", "quantities": [{"quantity": "adsorption energy, in eV", "methods_and_checks": ["Plane-wave PAW DFT, with one adsorbate in a periodic slab's cell. A learned potential proposed the poses, r²SCAN+rVV10 relaxed the best, and the other functionals took its lowest structure, which they relaxed again on metals and left as it was elsewhere, so another form may be lower in them. Each value is for the lowest structure found in which the adsorbate stays whole, counted from the clean slab and the free adsorbate, and is negative for binding. A member that reacted in every start, or in effect in its lowest structure, is missing. Reactions weren't searched for and no barrier was calculated, so a member with no remark on a lower product may be only metastable too. Members can also differ in their cell, as each one's coverage shows, and unlike surfaces in their slab's thickness and in how fully they're ended."], "members": [{"member": "bare monoclinic ZrO₂(-111)", "note": "0.6 per nm²; N bonded to the surface's Zr at 2.33 Å; the search also met a lower product of a reaction, at -2.96 eV in r²SCAN+rVV10; its class is unchecked against measurements", "r²SCAN+rVV10": -2.9, "rev-vdW-DF2": -2.24, "RPBE-D3": -2.29, "HSE06-D3": -3.29, "ωB97M-V": -3.31}, {"member": "fluorinated monoclinic ZrO₂(-111), with 18.0 F per nm²", "note": "0.6 per nm²; N bonded to the surface's Zr at 2.19 Å, with 3 Zr–O and 3 Zr–F bonds of the slab opened; counted from a metastable form of the clean slab; its class is unchecked against measurements", "r²SCAN+rVV10": -1.68, "rev-vdW-DF2": -1.49, "RPBE-D3": -1.88, "HSE06-D3": -1.91, "ωB97M-V": -1.71}, {"member": "hydroxylated monoclinic ZrO₂(-111), with 4.5 bridging OH per nm²", "note": "0.6 per nm²; hydrogen-bonded; its class is unchecked against measurements", "r²SCAN+rVV10": -1.51, "rev-vdW-DF2": -1.17, "RPBE-D3": -1.53, "HSE06-D3": -1.85, "ωB97M-V": -1.67}], "agreement": {"margin": 0.05, "all methods": {"on_each_member's_sign": {"agree": 3, "disagree": 0}, "on_each_pair's_order": {"agree": 2, "disagree": 0, "too_close_to_tell": 1}}, "rev-vdW-DF2 against r²SCAN+rVV10": {"on_each_member's_sign": {"agree": 3, "disagree": 0}, "on_each_pair's_order": {"agree": 3, "disagree": 0}, "mean_difference": 0.397, "mean_absolute_difference_as_percent_of_the_mean_size": 19.5, "mean_absolute_difference_in_changes_between_members_as_percent_of_their_mean_size": 33.8}, "RPBE-D3 against r²SCAN+rVV10": {"on_each_member's_sign": {"agree": 3, "disagree": 0}, "on_each_pair's_order": {"agree": 3, "disagree": 0}, "mean_difference": 0.13, "mean_absolute_difference_as_percent_of_the_mean_size": 13.6, "mean_absolute_difference_in_changes_between_members_as_percent_of_their_mean_size": 58.3}, "HSE06-D3 against r²SCAN+rVV10": {"on_each_member's_sign": {"agree": 3, "disagree": 0}, "on_each_pair's_order": {"agree": 3, "disagree": 0}, "mean_difference": -0.32, "mean_absolute_difference_as_percent_of_the_mean_size": 15.8, "mean_absolute_difference_in_changes_between_members_as_percent_of_their_mean_size": 11.5}, "ωB97M-V against r²SCAN+rVV10": {"on_each_member's_sign": {"agree": 3, "disagree": 0}, "on_each_pair's_order": {"agree": 2, "disagree": 0, "too_close_to_tell": 1}, "mean_difference": -0.2, "mean_absolute_difference_as_percent_of_the_mean_size": 9.9, "mean_absolute_difference_in_changes_between_members_as_percent_of_their_mean_size": 27.3}}}]}